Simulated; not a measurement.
{"reaction": "Al(CH3)2Cl + SiF2 → Al(SiClF2)(CH3)2", "what": "Insertion in the gas: SiF2 inserts into the Al–Cl bond.", "about": "One reaction of two uncharged molecules in the gas. The first is a precursor for atomic layer or chemical vapour deposition, a fragment of one or the product of its earlier exchanges, and the other a co-reactant, etchant, by-product or radical that it may meet. Such reactions run where doses overlap, and are only analogues of those on a surface. The reaction was listed by rule, so the same pair may react faster in another way, and its molecules may never have been made. Each is taken as a monomer, though some, such as BH3 and many of Al's, dimerise. Formulas show which atoms are joined, and no multiple bonds.", "method": {"program": "PySCF 2.15.1, in Gaussian basis sets with density fitting. Elements beyond Kr have scalar-relativistic core potentials, and lighter ones no relativity.", "search": "The learned potential OrbMol-v2 searched each molecule's shapes, conformers and spins. It sought the path from random guesses with the bonds half made, and by drawing the free molecules together, and followed each saddle down on both sides. Isomers of one complex are taken to interconvert freely.", "structures": "The lowest few forms of each molecule and the lowest path's saddles were relaxed in ωB97X-D3(BJ), in def2-TZVP with def2-SVP on C and H. So were that path's intermediates, and the reactants' complex and the deepest one where the potential binds them by over 34 kJ/mol, in one whole spin. That functional also gave the harmonic vibrations (by finite differences), the dipoles, the Mayer bond orders and the Hirshfeld charges, whose free atoms are spherical, spin-restricted Hartree–Fock ones.", "energies": "Single points on those structures in def2-TZVPD, with no counterpoise correction. ωB97M-V is the main method, and each molecule has the spin that is lowest in it. Open shells are unrestricted, and so is a singlet saddle, pair's complex or molecule with a partly filled d shell, where ωB97X-D3(BJ) finds that lower. Those states were tested for stability only in that functional, from which the others start. The d⁰ molecules of Cr, Ru and Os were tested too, unless a doubt says otherwise, but are taken as open shells only where all four functionals prefer that by 8 kJ/mol or more, since exact exchange favours it. Other singlet molecules are restricted and untested. r²SCAN has no exact exchange, and usually puts barriers too low. Spin–orbit coupling is left out, but for the levels of free O, OH and halogen atoms, which are from separate first-order PBE0 runs in our DFT code.", "CCSD(T)": "On restricted Hartree–Fock orbitals with a frozen core, in def2-TZVPP, plus MP2's change on going to def2-QZVPP. It isn't extrapolated to a complete basis. Transition metals' outer s and p shells, and the d shells of Ga to Br and In to I, are correlated in these valence bases with no counterpoise correction, which overbinds their saddles and complexes (by up to 26 kJ/mol, or 39%, in a few tests in MP2).", "thermal_terms": "Ideal gases at 1 bar, of rigid rotors with unscaled harmonic vibrations, each in one conformer. The entropy of modes under about 100 cm⁻¹ is damped by Grimme's formula. All the methods share these terms."}, "known_errors": ["Against measurements on small molecules, ωB97M-V missed three of our five marks. Its reaction enthalpies are off by 7 kJ/mol on average (8%) in 27 cases with no transition metal, which passed, and by 20 (24%) in 14 with one, which missed. Its 16 rates of abstraction are off threefold on average, which passed. Its 12 other rates are off twentyfold, and their changes between like cases by 106%, which missed. The worst are its only two of transition metals: Ti(NMe2)4 with NH3 is ten million times too slow, for no known reason, and Fe(CO)4 with H2, which changes spin, 20,000 times too fast. Its 20 activation energies are off by 7 kJ/mol (42%), which missed. In that order CCSD(T), which lacks that Ti case, is off by 6%, 16%, elevenfold, eightfold and 21%. Four more cases have no calculated rate. Nearly all the rates are of silanes and germanes, and none is of Mo, W, Ru, Rh or Ir, nor of an exchange between centres, a silylation, an addition to an oxo or a transfer of O.", "In 47 random cases with a rate, most of them small, a separate search from other random starts gave one over ten times higher in 1 (2%), by 300,000 times, and over ten times lower in 2.", "DFT refines only the potential's lowest saddle for a stage, unless that fails. "], "molecules": {"Al(CH3)2Cl": {"spin": "singlet", "reacting_bonds": ["Al–Cl 2.11 Å, order 1.14"], "charges_e": ["Al +0.58"], "dipole_D": 2.18, "symmetry_number": 2}, "SiF2": {"spin": "singlet", "dipole_D": 1.09, "symmetry_number": 2}, "Al(SiClF2)(CH3)2": {"spin": "singlet", "reacting_bonds": ["Al–Si 2.45 Å, order 0.84", "Si–Cl 2.06 Å, order 1.13"], "charges_e": ["Al +0.53", "Si +0.33"], "dipole_D": 3.55, "symmetry_number": 1}}, "the_parted_bond_in_the_product": "Al–Cl 3.69 Å, order 0.05", "reaction_enthalpy_at_298_K_kJ_mol": {"ωB97M-V": -50.3, "PW6B95-D3(BJ)": -65.8, "PBE0-D3(BJ)": -82.3, "r²SCAN-D4": -82.7, "CCSD(T)": -63.2, "range": "32.4 kJ/mol, 47% of their mean size", "signs": "agree"}, "of_which_zero_point_kJ_mol": 6.4, "reaction_entropy_at_298_K_J_mol_K": -155.9, "ωB97M-V_reaction_free_energy_at_1_bar_kJ_mol": {"100 °C": 8.7, "200 °C": 25.4, "300 °C": 41.9, "400 °C": 58.4}, "paths": [{"whole_spin": "singlet", "tries": 192, "path": "The lowest found, which DFT didn't confirm whole, so it has no rate. A lower one may exist.", "stages": [{"no_barrier": "On the potential the free reactants can fall together into an intermediate with both the old and the new bonds with no barrier. ωB97X-D3(BJ) single points at 21 places on that approach, from +1 to -83 kJ/mol over those molecules in their lowest spins, show none over 4 kJ/mol, though one between two of them wouldn't show, and that functional and basis tend to bind more than ωB97M-V does."}, {"no_saddle_in_DFT": "The potential has one between an intermediate with both the old and the new bonds and the product. DFT converged no saddle from it.", "electronic_energy_of_the_potentials_saddle_over_the_free_reactants_kJ_mol": {"ωB97M-V": -49.0, "PW6B95-D3(BJ)": -65.0, "PBE0-D3(BJ)": -79.2, "r²SCAN-D4": -81.6, "range": "32.6 kJ/mol, 47% of their mean size", "signs": "agree"}}], "lowest_complexes_found": [{"what": "the reactants' complex", "enthalpy_over_the_free_reactants_at_298_K_kJ_mol": {"ωB97M-V": -78.3, "PW6B95-D3(BJ)": -82.7, "PBE0-D3(BJ)": -82.2, "r²SCAN-D4": -85.0, "range": "6.7 kJ/mol, 8% of their mean size", "signs": "agree"}, "entropy_at_298_K_J_mol_K": -167.6, "parting": ["Al–Cl 2.29 Å, order 0.63"], "forming": ["Al–Si 3.05 Å, order 0.05", "Si–Cl 2.40 Å, order 0.61"], "other_bonds_between_the_two": ["Al–F 1.87 Å, order 0.50"], "charge_on_the_first_reactants_atoms_e": 0.03}]}], "run_times": ["search over shapes, conformers and spins, with the learned potential OrbMol-v2, 3 runs (3 to 13 atoms): 10 to 36 s each on 4 vCPUs (AMD EPYC).", "ωB97X-D3(BJ) relaxations and vibrations, and single points in four functionals, in PySCF, 2 runs (3 to 10 atoms): 40 to 141 s each on 4 vCPUs (AMD EPYC).", "ωB97X-D3(BJ) relaxations and vibrations, and single points in four functionals, in PySCF, 2 runs (13 atoms): 576 to 849 s each on 8 vCPUs (AMD EPYC).", "search for a reaction's path, with the learned potential OrbMol-v2, 2 runs (13 atoms): 254 to 312 s each on 16 vCPUs (AMD EPYC, Intel Xeon).", "ωB97X-D3(BJ) single points along a path, in PySCF (13 atoms): 306 s on 8 vCPUs (AMD EPYC).", "ωB97X-D3(BJ) saddle search and vibrations, and single points in four functionals, in PySCF (13 atoms): 534 s on 8 vCPUs (Intel Xeon).", "ωB97X-D3(BJ) relaxation of a complex, its vibrations, and single points in four functionals, in PySCF, 2 runs (13 atoms): 422 to 1,024 s each on 8 vCPUs (AMD EPYC).", "CCSD(T) in a triple-zeta basis, and MP2 in that and a quadruple-zeta one, in PySCF (10 atoms): 167 s on 8 vCPUs (AMD EPYC).", "CCSD(T) in a triple-zeta basis, and MP2 in that and a quadruple-zeta one, in PySCF (3 atoms): 43 s on 4 vCPUs (AMD EPYC).", "CCSD(T) in a triple-zeta basis, and MP2 in that and a quadruple-zeta one, in PySCF (13 atoms): 1,222 s on 16 vCPUs (Intel Xeon)."]}